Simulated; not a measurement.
{"series": "Single impacts of H at 5 eV on a monolayer of MoS₂, along the normal", "what_changes": "the aim", "about": "These values are gathered from the members' own records, and the series may have further members that aren't given here. A pair of members is compared in the methods that have both. The methods disagree on it if two put it in opposite orders, each by more than any stated margin, and it's otherwise too close to tell if one is within that margin. Signs are counted likewise. A percentage is null where the mean size is within the margin. Agreement between methods doesn't show that they're right.", "quantities": [{"quantity": "the share of its energy that the projectile takes away, in %", "methods_and_checks": ["Each value is from one trajectory of a neutral atom into a slab at rest, by Born–Oppenheimer dynamics in VASP in the functional that is named. It hasn't been checked against measurements. The periodic cells are small, which can change what leaves and the damage. Such cells were tested against much larger ones with Ar, on a learned potential. Where either cell lost an atom off its top, both lost as many in about 70%. The counts of broken bonds differed by 28% of their mean. Bonds are judged by distance."], "members": [{"member": "a point 0.1 Å from the highest Mo atom", "note": "In r²SCAN: The H is reflected, and keeps 4.70 eV (94.0% of its energy). Nothing else leaves within 86 fs. No bond is left broken or new.", "r²SCAN": 94.0}, {"member": "point 1 of an evenly scattered sequence", "note": "In r²SCAN: The H goes right through the slab, and keeps 4.83 eV (96.6% of its energy). Nothing else leaves within 95 fs. No bond is left broken or new. Its own record lists a doubt.", "r²SCAN": 96.6}]}, {"quantity": "the greatest kinetic energy of any of the slab's atoms, in eV", "methods_and_checks": ["Each value is from one trajectory of a neutral atom into a slab at rest, by Born–Oppenheimer dynamics in VASP in the functional that is named. It hasn't been checked against measurements."], "members": [{"member": "a point 0.1 Å from the highest Mo atom", "r²SCAN": 0.22}, {"member": "point 1 of an evenly scattered sequence", "note": "Its own record lists a doubt.", "r²SCAN": 0.03}]}, {"quantity": "the potential energy at the step with the greatest force on the projectile, in eV", "methods_and_checks": ["Single points in VASP on structures from one r²SCAN trajectory for each member, counted from the slab at rest and the projectile far away. All the methods share those structures, and what an impact leaves is partly chance, so their agreement doesn't make a jump between members a trend. No such energy has been checked against a measurement."], "members": [{"member": "a point 0.1 Å from the highest Mo atom", "r²SCAN": 4.93, "r²SCAN+rVV10": 4.9, "PBEsol": 4.72, "RPBE": 5.14}, {"member": "point 1 of an evenly scattered sequence", "note": "Its own record lists a doubt.", "r²SCAN": 0.43, "r²SCAN+rVV10": 0.39, "PBEsol": 0.17, "RPBE": 0.63, "HSE06": 0.51}], "agreement": {"margin": 0.2, "all methods": {"on_each_member's_sign": {"agree": 1, "disagree": 0, "too_close_to_tell": 1}, "on_each_pair's_order": {"agree": 1, "disagree": 0}}, "r²SCAN+rVV10 against r²SCAN": {"on_each_member's_sign": {"agree": 2, "disagree": 0}, "on_each_pair's_order": {"agree": 1, "disagree": 0}, "mean_difference": -0.035, "mean_absolute_difference_as_percent_of_the_mean_size": 1.3, "mean_absolute_difference_in_changes_between_members_as_percent_of_their_mean_size": 0.2}, "PBEsol against r²SCAN": {"on_each_member's_sign": {"agree": 1, "disagree": 0, "too_close_to_tell": 1}, "on_each_pair's_order": {"agree": 1, "disagree": 0}, "mean_difference": -0.235, "mean_absolute_difference_as_percent_of_the_mean_size": 8.8, "mean_absolute_difference_in_changes_between_members_as_percent_of_their_mean_size": 1.1}, "RPBE against r²SCAN": {"on_each_member's_sign": {"agree": 2, "disagree": 0}, "on_each_pair's_order": {"agree": 1, "disagree": 0}, "mean_difference": 0.205, "mean_absolute_difference_as_percent_of_the_mean_size": 7.6, "mean_absolute_difference_in_changes_between_members_as_percent_of_their_mean_size": 0.2}}}]}